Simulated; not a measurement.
{"formula": "RaAgTeF", "space_group": "P4/nmm", "property": "orbital make-up of the electronic states", "method": {"name": "r²SCAN+rVV10, with Löwdin's projections of the states", "program": "our DFT code", "known_error": "In our tests on 61 crystals, our DFT code and VASP agreed within 0.05 eV on a centre and 1 point on a share nine times in ten, but another choice of orbitals often changes a share by 10 to 60% of itself, and typically moves a centre by 0.1 eV, or by 0.3 for an early metal's d and 0.7 for a metal's p."}, "notes": ["Our DFT code projects the states on free atoms' orbitals, made orthogonal by Löwdin's method, and our own script averages over energy, so counts and shares are approximate.", "A shell's centre is the mean energy of the middle 80% of its filled states, over all its element's atoms, and its marks are the means around their 10% and 90% points. Its count includes its share of the bonds, so a formally empty shell has one too.", "What a shell has below the lowest energy that is counted, as in the 2s bands of N, O and F, is left out, so its count can be short.", "Energies are from the valence-band top, and states are counted down to −12 eV, or −17 for Te 5s. A shell may have gaps between its marks, so its centre is a mean and needn't be a level. Weight in a distant band can pull a mark far out, and the centre too.", "The shares of the highest filled and the lowest empty state are means over any states that are degenerate with them. Those within 0.3 eV can differ, since a flatter band nearby can outweigh that state.", "The empty d shell of Ra is projected on for the shares, and not for the counts.", "The d shell of Ra is wide enough to take in part of the neighbours' states, so its weight in the filled states can be too high.", "These states are calculated without spin–orbit coupling, which would split Te 5p.", "The remaining notes are on the crystal's structure and ground state.", "Nearly all the compounds of Ra from which the hull is built are copies of like elements' compounds, so a missing competing phase is likelier than usual.", "r²SCAN+rVV10 puts Cu's and Ag's filled d levels too high, so such a compound's gap is typically 0.6 to 1.1 eV too narrow, and can close.", "With spin–orbit coupling a gap in r²SCAN+rVV10 is usually too narrow, so it needn't be nearer the real one than the gap without."], "caution": "Some of these results are doubtful; see the notes after them.", "structure": {"origin_choice": 2, "cell": {"a": 4.636, "c": 9.615}, "sites": [["Ag", "2a", 0.75, 0.25, 0], ["Ra", "2c", 0.25, 0.25, 0.3491], ["Te", "2c", 0.25, 0.25, 0.8204], ["F", "2b", 0.75, 0.25, 0.5]], "relaxed_in": "r²SCAN+rVV10", "starting_structure": "a guess, made by putting other elements into another crystal's structure, with its cell estimated from like compounds, by learned potentials and a fit to DFT's volumes"}, "values": {"filled_shells": {"Ag 4d": {"electrons_per_atom": 9.9, "centre_eV": -3.95, "lower_mark_eV": -4.6, "upper_mark_eV": -2.4}, "Te 5s": {"electrons_per_atom": 1.8, "centre_eV": -10.85, "lower_mark_eV": -11.9, "upper_mark_eV": -8.5}, "Te 5p": {"electrons_per_atom": 5.1, "centre_eV": -2.22, "lower_mark_eV": -4.6, "upper_mark_eV": -0.6}, "F 2p": {"electrons_per_atom": 5.8, "centre_eV": -5.23, "lower_mark_eV": -6.0, "upper_mark_eV": -4.9}}, "shares_within_0.3_eV_of_the_valence_band_top_percent": {"Te 5p": 73, "Ag 4d": 18, "Ra 6d": 6, "F 2p": 1, "the rest": 3}, "shares_within_0.3_eV_of_the_conduction_band_bottom_percent": {"Te 5s": 22, "Te 5p": 13, "Ra 6d": 4, "F 2p": 1, "the rest": 60}, "shares_of_the_highest_filled_state_percent": {"Te 5p": 75, "Ag 4d": 18, "Ra 6d": 4, "F 2p": 1, "the rest": 2}, "shares_of_the_lowest_empty_state_percent": {"Te 5s": 24, "Te 5p": 10, "Ra 6d": 2, "the rest": 64}}, "ground_state": {"method": "r²SCAN+rVV10", "program": "our DFT code", "energy_above_hull_meV_per_atom": 0, "magnetic_order": "none"}, "notes_on_the_results": {"notes": ["The rest of the states lies in shells that aren't named, such as most elements' outer s, or in no orbital, as between the atoms. At the conduction-band bottom it is so large that the named shells are a poor description. Most metals' empty p shells aren't projected on, so their neighbours' counts and shares take in part of that weight."]}, "run_times": {"this_property": ["Our DFT code, r²SCAN+rVV10 single point with density of states, 2 runs (8 atoms, 108 k-points, 864-point k-mesh for the density of states): 16 to 23 s each on 16 vCPUs (Intel Xeon).", "Of these, the runs added for the analysis of the shells (methods run: r²SCAN+rVV10) used 6.1 vCPU-minutes.", "Of these, the runs added for the analysis of the band edges (methods run: r²SCAN+rVV10) used 4.3 vCPU-minutes.", "A calculation may also rest on runs that weren't added for it."]}}